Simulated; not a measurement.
{"subject": "a clean grain boundary", "material": "TiB2 (AlB2 type)", "boundary": "Σ7 (21-30)[0001] symmetric tilt boundary", "method": "Plane-wave PAW DFT in our DFT code, at 0 K, without vibrations or spin–orbit coupling. The cell is a periodic bicrystal of 72 atoms, with two equivalent boundaries about 12 Å apart. r²SCAN relaxed its atoms (to 0.01 eV/Å, from a shaken start in place of the program's test for saddles) and its third vector, with the other two held at r²SCAN's bulk lattice. The boundary's energy is the bicrystal's excess over the perfect crystal, on the same k-points in the plane. The work of separation is the energy to part one boundary into two faces in the same repeat, so it has no plastic work and no larger reconstruction. The faces are as the cut leaves them, and may keep part of the boundary. r²SCAN relaxed the faces on a coarser mesh, and their energy is on the bicrystal's. The values in PBEsol and RPBE are single points on r²SCAN's structures, scaled evenly to each method's own bulk volume. The bicrystal's mesh has 132 k-points, a Gaussian smearing of 0.15 eV is extrapolated to none, and the smooth cutoff's middle is 450 eV in r²SCAN, 450 eV in PBEsol and 450 eV in RPBE. The search for lower electronic states was on for these energies.", "search": "Potentials only proposed the structures. 426 trials, many with annealing, varied the grains' slide and the boundary's number of atoms, in repeats of up to 2 coincidence cells, at the crystal's own composition. Most ran on the learned potential NEP89, and the learned potential PET-MAD ranked the best. The first two searches, which were independent, ended on the same energy. r²SCAN relaxed 2 candidates, and this is the lowest that ended soundly, or the simplest within 0.003 J/m² plus 0.7% of it. The cut is the weakest that the potential found among 62 flat and wavy ones.", "lab_check": "Our energies of conducting compounds' boundaries have no lab check, as we found no usable measurement.", "our_tests": "These are of samples from all our crystals. Of 62 boundaries searched again, about three times as long and from other seeds, 4 fell by 3 to 5% in energy and no other by over 1%. In 30, grains 1.7 times as thick changed the energy by 1.3% on average (at most 6.5%), and the excess volume by 0.03 Å (10% of its mean). Relaxing 13 again, with no symmetry and the program's own tolerances and test for saddles, left 12 within 0.5%, while one grain of the other transformed. On six, VASP's r²SCAN was within 3% of our DFT code's in the work of separation, and in the energy within 4%, or 0.003 J/m² for a twin of 0.02.", "doubts": ["Its work of separation is an upper bound, as a larger repeat or a further search may find a weaker cut."], "geometry": {"relation": "The upper grain is the lower one turned by 180° about the boundary's normal.", "disorientation_deg": 21.8, "lower_grain's_directions": {"x": "[0001]", "y": "[4-510]"}, "r²SCAN_lattice_constants_A": [3.025, 3.025, 3.222], "in_series": ["symmetric tilt about [0001], at 21.8° (the tilt angle, which is 0° on (11-20))", "twins by 180° about the boundary's normal"]}, "boundary_energy_J_m2": {"r²SCAN": 2.799, "PBEsol": 2.83, "RPBE": 2.606}, "work_of_separation_J_m2": {"r²SCAN": 5.8, "PBEsol": 6.31, "RPBE": 5.15}, "agreement": "The methods agree on the sign of the boundary's energy, and span 8% of r²SCAN's value. The methods agree on the sign of the work of separation, and span 20% of r²SCAN's value.", "r²SCAN_plain_faces": {"about": "r²SCAN relaxed the perfect crystal's slab, 14 Å thick or more and in its smallest repeat, at the flat cut on this plane that the potential found weakest. Where the grains' planes differ, it's the mean of their two slabs. The work to those faces is the work of that cleaving less the boundary's energy.", "work_of_cleaving_the_perfect_crystal_J_m2": 8.59, "work_of_separation_to_those_faces_J_m2": 5.79}, "r²SCAN_form": {"about": "A bond joins unlike atoms within 2.97 Å, so any between like atoms go uncounted. An atom is disturbed if its nearest shells, of twelve or more atoms, lie, as a root mean square, over a tenth of the shortest bond from their places in either grain. A hole's radius is the distance from its middle to the nearest nucleus. Counts are for one boundary.", "excess_volume_A3_per_A2": 0.09, "repeat_in_coincidence_cells": 1, "repeat's_area_A2": 25.8, "the_boundary's_plane_is": "a mirror", "disturbed_atoms_per_nm2": 46.5, "net_bonds_missing_per_nm2": 0.0, "bonds_cut_in_separation_per_nm2": 54.3, "shortest_distances_A": {"bicrystal": {"B–B": 1.66, "B–Ti": 2.19, "Ti–Ti": 2.68}, "bulk": {"B–B": 1.75, "B–Ti": 2.38, "Ti–Ti": 3.02}}, "roomiest_hole's_radius_A": {"bicrystal": 1.76, "bulk": 1.63}}, "r²SCAN_sites": {"about": "The 10 most disturbed of the boundary's unlike sites, and then the bulk's.", "columns": ["element", "height_over_the_boundary_A", "in_each_repeat", "bonds", "shortest_bond_A", "mean_bond_A", "voronoi_volume_A3", "bader_charge_e"], "rows": [["Ti", 0.0, 1, 10, 2.19, 2.21, 8.7, 1.34], ["Ti", 0.0, 1, 14, 2.41, 2.58, 12.2, 1.6], ["B", 0.0, 1, 6, 2.25, 2.31, 7.1, -0.85], ["B", 0.9, 2, 6, 2.21, 2.37, 7.8, -0.8], ["B", 0.0, 1, 6, 2.41, 2.44, 8.4, -0.76], ["B", 1.39, 2, 6, 2.19, 2.3, 7.1, -0.85], ["B", 1.71, 2, 6, 2.35, 2.46, 8.4, -0.69], ["B", 2.13, 2, 6, 2.36, 2.49, 8.2, -0.62], ["Ti", 1.54, 2, 12, 2.34, 2.38, 10.2, 1.52], ["B", 2.94, 2, 6, 2.32, 2.39, 7.5, -0.71], ["Ti", "bulk", null, 12, 2.38, 2.38, 10.3, 1.54], ["B", "bulk", null, 6, 2.38, 2.38, 7.6, -0.77]]}, "r²SCAN_other_forms": [{"repeat_in_coincidence_cells": 1, "boundary_energy_J_m2": 3.614, "excess_volume_A3_per_A2": 0.2}], "r²SCAN_structure": {"about": "The relaxed bicrystal, in Cartesian Å. One boundary lies at z = 11.97, and the other at about 0.", "cell": [[3.222, 0.0, 0.0], [0.0, 8.003, 0.0], [0.0, 0.0, 23.948]], "atoms": ["B 1.61 0.19 0.00", "B 1.61 1.92 0.00", "Ti 0.00 6.63 0.00", "Ti 0.00 3.72 0.00", "B 1.61 5.41 0.90", "B 1.61 7.16 1.39", "Ti 0.00 0.89 1.54", "B 1.61 2.59 1.71", "B 1.61 4.26 2.13", "Ti 0.00 5.97 2.60", "B 1.61 7.74 2.94", "B 1.61 1.46 3.14", "Ti 0.00 3.14 3.44", "B 1.61 4.84 3.83", "B 1.61 6.56 4.21", "Ti 0.00 0.30 4.51", "B 1.61 2.02 4.80", "B 1.61 3.72 5.15", "Ti 0.00 5.42 5.51", "B 1.61 7.14 5.85", "B 1.61 0.87 6.13", "Ti 0.00 2.58 6.47", "B 1.61 4.29 6.82", "B 1.61 5.98 7.17", "Ti 0.00 7.71 7.46", "B 1.61 1.44 7.76", "B 1.61 3.17 8.14", "Ti 0.00 4.86 8.53", "B 1.61 6.55 8.83", "B 1.61 0.27 9.03", "Ti 0.00 2.04 9.38", "B 1.61 3.75 9.84", "B 1.61 5.41 10.27", "Ti 0.00 7.11 10.43", "B 1.61 0.85 10.59", "B 1.61 2.59 11.07", "B 1.61 7.81 11.97", "B 1.61 6.08 11.97", "Ti 0.00 1.37 11.97", "Ti 0.00 4.29 11.97", "B 1.61 2.59 12.88", "B 1.61 0.85 13.36", "Ti 0.00 7.11 13.52", "B 1.61 5.41 13.68", "B 1.61 3.75 14.11", "Ti 0.00 2.04 14.57", "B 1.61 0.27 14.91", "B 1.61 6.55 15.12", "Ti 0.00 4.86 15.42", "B 1.61 3.17 15.81", "B 1.61 1.44 16.19", "Ti 0.00 7.71 16.49", "B 1.61 5.98 16.78", "B 1.61 4.29 17.13", "Ti 0.00 2.58 17.48", "B 1.61 0.87 17.82", "B 1.61 7.14 18.10", "Ti 0.00 5.42 18.44", "B 1.61 3.72 18.79", "B 1.61 2.02 19.15", "Ti 0.00 0.30 19.44", "B 1.61 6.56 19.74", "B 1.61 4.84 20.12", "Ti 0.00 3.14 20.51", "B 1.61 1.46 20.80", "B 1.61 7.74 21.01", "Ti 0.00 5.97 21.35", "B 1.61 4.26 21.82", "B 1.61 2.59 22.24", "Ti 0.00 0.89 22.40", "B 1.61 7.16 22.56", "B 1.61 5.41 23.05"]}, "run_times": ["search for the boundary's low forms, on the learned potential NEP89 (in LAMMPS) and the learned potential PET-MAD, 2 runs: 298 to 302 s each on 16 vCPUs (AMD EPYC).", "r²SCAN relaxation of the bulk, in our DFT code (3 atoms): 21 s on 16 vCPUs (AMD EPYC).", "r²SCAN relaxation of one form of the boundary, with single points of it and of the perfect crystal, in our DFT code, 2 runs (72 atoms): 66 to 74 s each on 16 vCPUs (AMD EPYC, AMD EPYC 9R45).", "r²SCAN single points of the bicrystal and the perfect crystal, in our DFT code (72 atoms): 297 s on 16 vCPUs (Intel Xeon).", "search for the weakest cut, on the learned potential PET-MAD (72 atoms): 52 s on 16 vCPUs (Intel Xeon).", "r²SCAN relaxation and single point of the cleaved cell, in our DFT code (72 atoms): 630 s on 16 vCPUs (Intel Xeon).", "PBEsol relaxation of the bulk, in our DFT code (3 atoms): 17 s on 16 vCPUs (AMD EPYC).", "PBEsol single points of the bicrystal and the perfect crystal, in our DFT code (72 atoms): 16 s on one H100.", "PBEsol single point of the cleaved cell, in our DFT code (72 atoms): 14 s on one H100.", "RPBE relaxation of the bulk, in our DFT code (3 atoms): 17 s on 16 vCPUs (AMD EPYC).", "RPBE single points of the bicrystal and the perfect crystal, in our DFT code (72 atoms): 21 s on one H100.", "RPBE single point of the cleaved cell, in our DFT code (72 atoms): 16 s on one H100.", "r²SCAN single points of the bicrystal and the perfect crystal, in our DFT code (72 atoms): 20 s on one H100.", "search for the perfect crystal's weakest flat cut, on the learned potential PET-MAD (45 atoms): 22 s on 8 vCPUs (AMD EPYC).", "r²SCAN relaxation and single point of the cleaved cell, in our DFT code (45 atoms): 17 s on one H100."]}